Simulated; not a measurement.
{"series": "Single impacts of Ar on a rearranged form of amorphous Si₃N₄ with NH₂ and NH, along the normal, aimed at point 1 of an evenly scattered sequence", "what_changes": "the impact's energy", "about": "These values are gathered from the members' own records, and the series may have further members that aren't given here. A pair of members is compared in the methods that have both. The methods disagree on it if two put it in opposite orders, each by more than any stated margin, and it's otherwise too close to tell if one is within that margin. Signs are counted likewise. A percentage is null where the mean size is within the margin. Agreement between methods doesn't show that they're right.", "quantities": [{"quantity": "the share of its energy that the projectile takes away, in %", "methods_and_checks": ["Each value is from one trajectory of a neutral atom into a slab at rest, by Born–Oppenheimer dynamics in VASP in the functional that is named. It hasn't been checked against measurements. The periodic cells are small, which can change what leaves and the damage. Such cells were tested against much larger ones with Ar, on a learned potential. Where either cell lost an atom off its top, both lost as many in about 70%. The counts of broken bonds differed by 28% of their mean. Bonds are judged by distance."], "members": [{"member": "15 eV", "note": "In r²SCAN: The Ar is reflected, and keeps 2.84 eV (18.9% of its energy). Nothing else leaves within 318 fs. No bond is left broken or new. Its own record lists a doubt.", "r²SCAN": 18.9}, {"member": "25 eV", "note": "In r²SCAN: The Ar is reflected, and keeps 3.24 eV (13.0% of its energy). Nothing else leaves within 301 fs. No bond is left broken or new. Its own record lists a doubt.", "r²SCAN": 13.0}, {"member": "35 eV", "note": "In r²SCAN: The Ar is reflected, and keeps 3.06 eV (8.7% of its energy). Nothing else leaves within 326 fs. No bond is left broken or new. Its own record lists a doubt.", "r²SCAN": 8.7}, {"member": "50 eV", "note": "In r²SCAN: The Ar is reflected, and keeps 2.74 eV (5.5% of its energy). Nothing else leaves within 451 fs. No bond is left broken or new.", "r²SCAN": 5.5}, {"member": "75 eV", "note": "In r²SCAN: The Ar hasn't left by the end, when it's 5.2 Å beneath the host's top, with 0.2 eV of kinetic energy. Nothing leaves within 541 fs. The impact reaches the slab's back, so the slab wasn't relaxed. Its own record lists a doubt.", "r²SCAN": 0.0}]}, {"quantity": "the projectile's greatest depth beneath the host's highest atom, in Å", "methods_and_checks": ["Each value is from one trajectory of a neutral atom into a slab at rest, by Born–Oppenheimer dynamics in VASP in the functional that is named. It hasn't been checked against measurements."], "members": [{"member": "15 eV", "note": "Its own record lists a doubt.", "r²SCAN": 3.81}, {"member": "25 eV", "note": "Its own record lists a doubt.", "r²SCAN": 4.14}, {"member": "35 eV", "note": "Its own record lists a doubt.", "r²SCAN": 4.33}, {"member": "50 eV", "r²SCAN": 4.55}, {"member": "75 eV", "note": "Its own record lists a doubt.", "r²SCAN": 5.6}]}, {"quantity": "the greatest kinetic energy of any of the slab's atoms, in eV", "methods_and_checks": ["Each value is from one trajectory of a neutral atom into a slab at rest, by Born–Oppenheimer dynamics in VASP in the functional that is named. It hasn't been checked against measurements."], "members": [{"member": "15 eV", "note": "Its own record lists a doubt.", "r²SCAN": 2.84}, {"member": "25 eV", "note": "Its own record lists a doubt.", "r²SCAN": 5.1}, {"member": "35 eV", "note": "Its own record lists a doubt.", "r²SCAN": 6.99}, {"member": "50 eV", "r²SCAN": 9.17}, {"member": "75 eV", "note": "Its own record lists a doubt.", "r²SCAN": 21.24}]}, {"quantity": "the potential energy at the step with the greatest force on the projectile, in eV", "methods_and_checks": ["Single points in VASP on structures from one r²SCAN trajectory for each member, counted from the slab at rest and the projectile far away. All the methods share those structures, and what an impact leaves is partly chance, so their agreement doesn't make a jump between members a trend. No such energy has been checked against a measurement."], "members": [{"member": "15 eV", "note": "Its own record lists a doubt.", "r²SCAN": 5.5, "r²SCAN+rVV10": 5.28, "PBEsol": 5.06, "RPBE": 6.22}, {"member": "25 eV", "note": "Its own record lists a doubt.", "r²SCAN": 8.36, "r²SCAN+rVV10": 8.14, "PBEsol": 7.72, "RPBE": 9.05, "HSE06": 8.37}, {"member": "35 eV", "note": "Its own record lists a doubt.", "r²SCAN": 14.5, "r²SCAN+rVV10": 14.26, "PBEsol": 13.59, "RPBE": 15.21}, {"member": "50 eV", "r²SCAN": 20.14, "r²SCAN+rVV10": 19.91, "PBEsol": 19.16, "RPBE": 20.92}, {"member": "75 eV", "note": "Its own record lists a doubt.", "r²SCAN": 29.62, "r²SCAN+rVV10": 29.39, "PBEsol": 28.52, "RPBE": 30.45, "HSE06": 29.63}], "agreement": {"margin": 0.2, "all methods": {"on_each_member's_sign": {"agree": 5, "disagree": 0}, "on_each_pair's_order": {"agree": 10, "disagree": 0}}, "r²SCAN+rVV10 against r²SCAN": {"on_each_member's_sign": {"agree": 5, "disagree": 0}, "on_each_pair's_order": {"agree": 10, "disagree": 0}, "mean_difference": -0.228, "mean_absolute_difference_as_percent_of_the_mean_size": 1.5, "mean_absolute_difference_in_changes_between_members_as_percent_of_their_mean_size": 0.1}, "PBEsol against r²SCAN": {"on_each_member's_sign": {"agree": 5, "disagree": 0}, "on_each_pair's_order": {"agree": 10, "disagree": 0}, "mean_difference": -0.814, "mean_absolute_difference_as_percent_of_the_mean_size": 5.2, "mean_absolute_difference_in_changes_between_members_as_percent_of_their_mean_size": 2.8}, "RPBE against r²SCAN": {"on_each_member's_sign": {"agree": 5, "disagree": 0}, "on_each_pair's_order": {"agree": 10, "disagree": 0}, "mean_difference": 0.746, "mean_absolute_difference_as_percent_of_the_mean_size": 4.8, "mean_absolute_difference_in_changes_between_members_as_percent_of_their_mean_size": 0.6}, "HSE06 against r²SCAN": {"on_each_member's_sign": {"agree": 2, "disagree": 0}, "on_each_pair's_order": {"agree": 1, "disagree": 0}, "mean_difference": 0.01, "mean_absolute_difference_as_percent_of_the_mean_size": 0.1, "mean_absolute_difference_in_changes_between_members_as_percent_of_their_mean_size": 0.0}}}]}